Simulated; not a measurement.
{"material": "P6₃/mmc MoTe₂(0001) on F-43m BAs(111)B", "family": "junctions of semiconductors and insulators", "design": {"substrate": "BAs", "film": "MoTe2", "fit": 1}, "method": "One abrupt interface between two stoichiometric slabs in vacuum, at 0 K, with the film strained to the substrate. Indices are on the axes of each space group's standard setting. Each crystal was relaxed beforehand in r²SCAN+rVV10 in VASP. The learned potential PET-MAD ranked its faces and endings, and with D3 chose the arrangement, and but for magnetic metals and some other magnets set the film's thinning and inner displacements and each slab's far face, which DFT holds as they are. r²SCAN+rVV10 in our DFT code (PAW, 480 eV, dipole correction) relaxed up to 6 Å on each side of the interface, and the same atoms of each slab alone, for up to three pairs of endings. The values are those of the pair with the highest work of separation less the cost of its two cuts, which is the potential's. Band edges are those of the unstrained bulk crystals in HSE06, plus any spin–orbit shift, lined up by the atoms' potentials in each slab's middle, and followed to the interface along any field there. The spin–orbit shifts of BAs and MoTe₂ are from r²SCAN in VASP. A bare slab's levels follow its field only until a band edge reaches the Fermi level, but the dipole follows it all the way, as the joined cell's levels do.", "check_against_measurements": {"summary": "The valence offsets were compared with published measurements on 103 pairs, whatever face was measured, and the conduction offsets on 40, many of them derived from measured gaps. They were 0.91 and 0.93 eV off (root mean square). Half of the valence offsets were within 0.38 eV, but 19 missed by over 1 eV, and the worst by 3.9 eV. Sorted afterwards, those with a face that is said to be made neutral by a partly filled plane, or with a warning of a field, did no better than predicting no change, and those with a gap of over 6 eV were about 1.2 eV off. The work and the dipole are unchecked. About a fifth of the library was added after this comparison: most of its magnets, ordered alloys and semimetals, every crystal of over 24 atoms, and those with Pr, Nd or a noble gas.", "properties": {"valence offset": {"bar": "missed, with a mean error in a change of 0.92 eV, against a bar of 0.35 and 1.76 for predicting no change", "least_change_taken_as_resolved": "0.95 eV"}, "conduction offset": {"bar": "missed, with a mean error in a change of 0.70 eV, against a bar of 0.35 and 1.42 for predicting no change", "least_change_taken_as_resolved": "0.95 eV"}}}, "known_limit": "Our DFT code often warns that a k-mesh, which is shifted off Γ, lacks the crystal's symmetry. For 107 bulk crystals with that warning, the HSE06 gaps were within 0.1 eV of VASP's. Its effect on the slabs is untested.", "warnings": ["Nothing tests how far the two crystals would react in time, or whether this interface could be grown. Other faces, endings or oxygen contents can give very different values."], "caution": "Some of these results are doubtful; see the notes after them.", "substrate": {"formula": "BAs", "space_group": "F-43m", "lattice_lengths_A": [4.78, 4.78, 4.78], "face": "(111)B", "cells_in_the_ending": 4, "outer_planes_before_relaxing": "As₃, B₄ at 0.7 Å, As₄ at 2.8 Å", "on_the_relaxed_bare_face": "each element's outermost atom lies at a depth of 0.0 Å for As and 1.0 Å for B", "hse06_gap_eV": 1.75, "r2scan_rvv10_gap_without_spin_orbit_coupling_eV": 1.34, "spin_orbit_coupling_included": true, "bare_ionisation_energy_eV": null, "bare_electron_affinity_eV": null}, "film": {"formula": "MoTe2", "space_group": "P6_3/mmc", "lattice_lengths_A": [3.546, 3.546, 14.239], "face": "(0001)", "cells_in_the_ending": 1, "outer_planes_before_relaxing": "Te, Mo at 1.8 Å", "on_the_relaxed_bare_face": "each element's outermost atom lies at a depth of 0.0 Å for Te and 1.9 Å for Mo", "note": "The lattice lengths are the unstrained crystal's, and the bare levels the strained film's.", "hse06_gap_eV": 1.19, "r2scan_rvv10_gap_without_spin_orbit_coupling_eV": 0.9, "spin_orbit_coupling_included": true, "bare_ionisation_energy_eV": 4.95, "bare_electron_affinity_eV": 3.76}, "fit": "4 cells of MoTe₂(0001) on 4 of BAs(111)B, with [2-1-10] along [10-1], in 39.6 Å² and 112 atoms; the film is strained by −4.7% and −4.7% in the plane and +3.9% along its normal", "values": {"valence_offset_eV": -0.27, "conduction_offset_eV": -0.83, "work_of_separation_J_per_m2": 0.31, "shortest_distance_across_A": 3.52, "interface_dipole_eV": -0.85, "alignment": "staggered (type II), with the lower conduction edge in MoTe₂ and the higher valence edge in BAs"}, "standard_errors": {"valence_offset_eV": 0.05, "conduction_offset_eV": 0.05, "interface_dipole_eV": 0.05}, "definitions": {"valence_offset_eV": "The film's valence edge less the substrate's.", "conduction_offset_eV": "The film's conduction edge less the substrate's.", "work_of_separation_J_per_m2": "The energy to part the interface into two relaxed slabs, with the film still strained.", "shortest_distance_across_A": "The shortest distance between an atom of the substrate and one of the film.", "interface_dipole_eV": "How far joining raises the film's levels against the substrate's, from where a common vacuum level puts them.", "standard_errors": "Rough allowances for tied endings, a field in a slab, charge in r²SCAN's bands or a semimetal's gap on the k-mesh. They aren't statistical, and leave out the method's own error."}, "search": ["the learned potential PET-MAD, with D3's dispersion, relaxed 32 placings of 2 pairs of endings, and has a work of separation of 0.55 J/m² for this one", "BAs(111)B is made neutral by a partly filled outer plane, and ends, before relaxing and in 4 cells of its face, in As₃, B₄ at 0.7 Å, As₄ at 2.8 Å", "MoTe₂ ends, before relaxing and in one cell of its face, in Te, Mo at 1.8 Å"], "other_endings": ["in the same DFT with BAs ending in B, As₄ at 2.1 Å, B₄ at 2.8 Å, which ranks 0.16 J/m² behind: valence offset −0.37 eV, conduction offset −0.93 eV, dipole −0.73 eV and work of separation 0.16 J/m², with a bare ionisation energy of 5.32 eV for BAs and Te–B nearest across (its joined cell's furthest atom, of B, moved 0.21 Å; less sure, for a field in a slab, next to no gap in the joined cell, states deep in a bare slab's gap and a rearranged bare slab)"], "bonding": "shortest distance across 3.52 Å (Te–As, the film's atom first); contacts within 1.17 times their covalent radii and 0.7 Å of both atoms' shortest: none", "structure": {"cell_A": [[6.761, 0.0, 0.0], [-3.38, 5.855, 0.0], [0.0, 0.0, 64.0]], "symbols": "As B B B B As As As As B B B B As As As As B B B B As As As As B B B B As As As As B B B B As As As As B B B B As As As As B B B B As As As As B B B B As As As Te Mo Te Te Mo Te Te Mo Te Te Mo Te Te Mo Te Te Mo Te Te Mo Te Te Mo Te Te Mo Te Te Mo Te Te Mo Te Te Mo Te Te Mo Te Te Mo Te Te Mo Te Te Mo Te", "substrate_atoms": 64, "positions_from_the_learned_potential_A": [[-1.66, 2.96, 6.76], [1.71, 4.9, 8.54], [3.59, 2.07, 8.25], [-1.67, 4.65, 8.31], [-0.21, 2.08, 8.26], [5.05, 2.94, 9.41], [0.04, 0.03, 8.77], [1.7, 2.93, 8.77], [3.38, 0.03, 8.77], [0.0, 0.01, 10.98], [5.07, 2.92, 11.33], [3.38, 0.02, 10.98], [1.69, 2.92, 11.0], [0.02, 3.93, 11.75], [1.69, 0.97, 11.7], [3.36, 3.92, 11.75], [5.07, 0.94, 11.76], [1.69, 0.98, 13.81], [0.0, 3.9, 13.81], [5.07, 0.98, 13.81], [3.38, 3.9, 13.81], [1.69, 4.88, 14.5], [3.38, 1.95, 14.5], [-1.69, 4.88, 14.5], [0.0, 1.95, 14.5], [3.38, 1.95, 16.57], [1.69, 4.88, 16.57], [0.0, 1.95, 16.57], [-1.69, 4.88, 16.57], [0.0, 0.0, 17.26], [-1.69, 2.93, 17.26], [3.38, -0.0, 17.26], [1.69, 2.93, 17.26], [-1.69, 2.93, 19.33], [-0.0, 0.0, 19.33], [1.69, 2.93, 19.33], [3.38, -0.0, 19.33], [1.69, 0.98, 20.02], [0.0, 3.9, 20.02], [5.07, 0.98, 20.02], [3.38, 3.9, 20.02], [0.0, 3.9, 22.09], [1.69, 0.98, 22.09], [3.38, 3.9, 22.09], [5.07, 0.98, 22.09], [3.38, 1.95, 22.78], [1.69, 4.88, 22.78], [0.0, 1.95, 22.78], [-1.69, 4.88, 22.78], [1.69, 4.88, 24.9], [3.38, 1.95, 24.74], [-1.7, 4.88, 24.9], [-0.0, 1.94, 24.9], [5.03, 2.9, 25.55], [3.38, 5.85, 25.58], [1.73, 2.9, 25.55], [3.38, 0.04, 25.55], [3.37, 5.85, 27.63], [4.3, 2.48, 27.45], [3.37, 0.87, 27.44], [2.44, 2.48, 27.44], [1.64, 0.94, 28.57], [3.38, 3.95, 28.57], [5.11, 0.94, 28.57], [-1.7, 4.85, 57.24], [-0.01, 5.82, 55.39], [-1.7, 4.85, 53.53], [-0.0, 5.83, 49.96], [-1.69, 4.85, 48.1], [-0.0, 5.82, 46.24], [-1.69, 4.85, 42.57], [-0.0, 5.82, 40.71], [-1.69, 4.85, 38.85], [0.0, 5.84, 35.27], [-1.68, 4.85, 33.42], [-0.0, 5.82, 31.55], [1.68, 4.85, 57.24], [3.37, 5.82, 55.39], [1.68, 4.85, 53.53], [3.38, 5.83, 49.96], [1.69, 4.85, 48.1], [3.38, 5.82, 46.24], [1.69, 4.85, 42.57], [3.38, 5.82, 40.71], [1.69, 4.85, 38.85], [3.38, 5.83, 35.27], [1.68, 4.85, 33.42], [3.38, 5.83, 31.59], [-0.01, 1.92, 57.24], [1.68, 2.9, 55.39], [-0.01, 1.92, 53.53], [1.69, 2.9, 49.96], [-0.0, 1.92, 48.1], [1.69, 2.9, 46.24], [-0.0, 1.92, 42.57], [1.69, 2.9, 40.71], [-0.0, 1.92, 38.85], [1.7, 2.9, 35.27], [-0.0, 1.94, 33.43], [1.68, 2.91, 31.55], [3.37, 1.92, 57.24], [5.06, 2.9, 55.39], [3.37, 1.92, 53.53], [5.07, 2.9, 49.96], [3.38, 1.92, 48.1], [5.07, 2.9, 46.24], [3.38, 1.92, 42.57], [5.07, 2.9, 40.71], [3.38, 1.92, 38.85], [5.06, 2.9, 35.27], [3.38, 1.93, 33.4], [-1.68, 2.91, 31.55]], "relaxed_positions_A": [[-1.66, 2.96, 6.76], [1.71, 4.9, 8.54], [3.59, 2.07, 8.25], [-1.67, 4.65, 8.31], [-0.21, 2.08, 8.26], [5.05, 2.94, 9.41], [0.04, 0.03, 8.77], [1.7, 2.93, 8.77], [3.38, 0.03, 8.77], [0.0, 0.01, 10.98], [5.07, 2.92, 11.33], [3.38, 0.02, 10.98], [1.69, 2.92, 11.0], [0.02, 3.93, 11.75], [1.69, 0.97, 11.7], [3.36, 3.92, 11.75], [5.07, 0.94, 11.76], [1.69, 0.98, 13.81], [0.0, 3.9, 13.81], [5.07, 0.98, 13.81], [3.38, 3.9, 13.81], [1.69, 4.88, 14.5], [3.38, 1.95, 14.5], [-1.69, 4.88, 14.5], [0.0, 1.95, 14.5], [3.38, 1.95, 16.57], [1.69, 4.88, 16.57], [0.0, 1.95, 16.57], [-1.69, 4.88, 16.57], [0.0, 0.0, 17.26], [-1.69, 2.93, 17.26], [3.38, 0.0, 17.26], [1.69, 2.93, 17.26], [-1.69, 2.93, 19.33], [0.0, 0.0, 19.33], [1.69, 2.93, 19.33], [3.38, 0.0, 19.33], [1.69, 0.98, 20.02], [0.0, 3.9, 20.02], [5.07, 0.98, 20.02], [3.38, 3.9, 20.02], [0.0, 3.9, 22.09], [1.69, 0.98, 22.09], [3.38, 3.9, 22.09], [5.07, 0.98, 22.09], [3.38, 1.95, 22.78], [1.69, 4.88, 22.78], [0.0, 1.95, 22.78], [-1.69, 4.88, 22.78], [1.69, 4.88, 24.9], [3.38, 1.95, 24.75], [-1.7, 4.88, 24.9], [-0.0, 1.95, 24.9], [5.03, 2.9, 25.54], [3.38, 5.85, 25.59], [1.73, 2.9, 25.54], [3.38, 0.04, 25.54], [3.36, 5.86, 27.65], [4.31, 2.49, 27.44], [3.38, 0.88, 27.44], [2.45, 2.48, 27.44], [1.63, 0.94, 28.57], [3.38, 3.97, 28.57], [5.12, 0.94, 28.56], [-1.69, 4.86, 57.18], [-0.0, 5.83, 55.32], [-1.69, 4.86, 53.47], [0.0, 5.84, 49.9], [-1.69, 4.86, 48.04], [0.0, 5.83, 46.18], [-1.69, 4.86, 42.5], [0.0, 5.83, 40.64], [-1.69, 4.86, 38.79], [0.0, 5.84, 35.24], [-1.68, 4.85, 33.38], [0.0, 5.82, 31.51], [1.69, 4.86, 57.18], [3.38, 5.83, 55.32], [1.69, 4.86, 53.47], [3.38, 5.84, 49.9], [1.69, 4.86, 48.04], [3.38, 5.83, 46.18], [1.69, 4.86, 42.5], [3.38, 5.83, 40.64], [1.69, 4.86, 38.79], [3.38, 5.84, 35.24], [1.69, 4.86, 33.38], [3.38, 5.83, 31.56], [-0.0, 1.93, 57.18], [1.69, 2.91, 55.32], [-0.0, 1.93, 53.47], [1.69, 2.91, 49.9], [0.0, 1.93, 48.04], [1.69, 2.91, 46.18], [0.0, 1.93, 42.5], [1.69, 2.91, 40.64], [0.0, 1.93, 38.79], [1.7, 2.9, 35.23], [-0.0, 1.94, 33.38], [1.68, 2.92, 31.51], [3.38, 1.93, 57.18], [5.07, 2.91, 55.32], [3.38, 1.93, 53.47], [5.07, 2.91, 49.9], [3.38, 1.93, 48.04], [5.07, 2.91, 46.18], [3.38, 1.93, 42.5], [5.07, 2.91, 40.64], [3.38, 1.93, 38.79], [5.07, 2.9, 35.24], [3.38, 1.93, 33.35], [-1.68, 2.92, 31.51]], "largest_force_eV_per_A": 0.025}, "notes_on_the_results": {"warnings": ["The slab of BAs carries a field, by which its levels are put 0.35 eV higher at the interface than in its middle. The values are less sure for that.", "Alone, the slab of BAs has states deep in its gap, as a face that isn't fully reconstructed does. Its bare levels, the dipole and the work may therefore be far from a real surface's, and so may the line-up where the crystals hardly bond.", "In the slab of MoTe₂, the elements' potentials have shifted from the bulk's by amounts that differ by 0.26 eV, and their mean places its edges.", "The joined cell has next to no gap in r²SCAN, so the offsets depend on how the states there are filled."], "why_null": "Values of bare_ionisation_energy_eV and bare_electron_affinity_eV that aren't known to be sound are left out."}, "run_times": ["structure search with the learned potential PET-MAD and D3 (112 atoms): 273 s on 16 vCPUs (AMD EPYC).", "r²SCAN+rVV10 potentials and edges of a bulk crystal in our DFT code, 2 runs (2 to 6 atoms): 4 s each on 16 vCPUs (AMD EPYC).", "HSE06 band edges of a bulk crystal in our DFT code, 2 runs (2 to 6 atoms): 8 to 31 s each on 16 vCPUs (Intel Xeon).", "r²SCAN+rVV10 relaxation of a slab in our DFT code, 5 runs (48 to 112 atoms): 50 to 807 s each on 16 vCPUs (AMD EPYC, Intel Xeon).", "r²SCAN+rVV10 single point of a slab in our DFT code, 5 runs (48 to 112 atoms): 39 to 193 s each on 16 vCPUs (AMD EPYC, Intel Xeon).", "HSE06 band edges of BAs, at listed points and over the zone, in our DFT code (2 atoms): 9 s on 16 vCPUs (AMD EPYC).", "HSE06 band edges of MoTe₂, at listed points and over the zone, in our DFT code (6 atoms): 16 s on 16 vCPUs (AMD EPYC)."]}